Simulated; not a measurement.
{"formula": "Fr5Pt3N3", "space_group": "P-62m", "property": "relaxed structure and formation energy", "method": {"name": "r²SCAN+rVV10", "program": "dft", "known_error": "On compounds with a large volume per atom in our tests, it missed measured formation enthalpies by 0.06 eV per atom and volumes by 1.7% on average."}, "notes": ["A learned potential took the relaxation's first steps, and DFT finished it. No distortion of lower symmetry was looked for, except any that an order of spins or orbitals brings, so the crystal may be unstable against one.", "The values with spin–orbit coupling rest on a further run, with no atom moved. All the others leave it out.", "The hull is built from a list of measured and predicted phases of these elements, in the same method. Most of those were relaxed by a learned potential and then loosely by DFT, which in a few left the potential's cell as it was.", "The states at the Fermi level are averaged over about 0.1 eV.", "A label such as Fr1 counts that element's sites, in the structure's order.", "The formation energy is relative to bcc Fr (a calculated form, as the solid has never been made), fcc Pt and N₂ molecules.", "Our list of phases has no other structure of this formula, so none was compared.", "Nearly all the compounds of Fr from which the hull is built are copies of like elements' compounds, so a missing competing phase is likelier than usual.", "Francium has no stable isotope, so this crystal is radioactive."], "structure": {"cell": {"a": 10.167, "c": 3.762}, "sites": [["Fr", "2c", "1/3", "2/3", 0], ["Fr", "3f", 0.2609, 0, 0], ["Pt", "3g", 0.6328, 0, 0.5], ["N", "3f", 0.6323, 0, 0]], "relaxed_in": "r²SCAN+rVV10", "before_relaxation": {"source": "a guess, made by putting other elements into another crystal's structure, with its cell estimated from like compounds, by learned potentials and a fit to DFT's volumes", "space_group": "P-62m", "cell": {"a": 10.179, "c": 3.819}, "sites": [["Fr", "2c", "1/3", "2/3", 0], ["Fr", "3f", 0.2669, 0, 0], ["Pt", "3g", 0.6292, 0, 0.5], ["N", "3f", 0.6295, 0, 0]]}}, "values": {"formation_energy_eV_per_atom": -0.213, "energy_above_hull_meV_per_atom": 0, "band_gap_eV": 0.0, "states_at_fermi_level_per_eV_per_atom": 0.31, "unenhanced_sommerfeld_coefficient_mJ_per_K2_per_mol_of_atoms": 0.74, "density_g_per_cm3": 8.59, "volume_Å3_per_atom": 30.62, "magnetic_order": "none", "formation_energy_with_spin_orbit_eV_per_atom": -0.206, "band_gap_with_spin_orbit_eV": 0.0, "states_at_fermi_level_with_spin_orbit_per_eV_per_atom": 0.34, "dimensions_of_bonding": 3, "is_polar": false, "nearest_neighbours_Å": {"Pt–N": 1.88, "Fr–N": 3.23}, "neighbours": {"Fr1": "3 N at 3.23 Å and 6 Pt at 3.74 Å [FrN₃ trigonal plane]", "Fr2": "3 N (2 at 3.33 and 1 at 3.78 Å, the nearest two 153° apart), 4 Fr (2 at 3.76 and 2 at 3.81 Å) and 6 Pt (4 at 3.82 and 2 at 4.22 Å)", "Pt": "2 N at 1.88 Å (180° apart), 10 Fr (4 at 3.74, 4 at 3.82 and 2 at 4.22 Å) and 2 Pt at 3.76 Å", "N": "2 Pt at 1.88 Å (180° apart) and 5 Fr (2 at 3.23, 2 at 3.33 and 1 at 3.78 Å) [NPt₂Fr₅ pentagonal bipyramid]"}, "lowest_mixture_of_other_formulas": [{"formula": "Fr2Pt3", "space_group": "R-3m", "share_of_atoms": 0.455, "formation_energy_eV_per_atom": -0.19, "structure_is_by_analogy": true}, {"formula": "FrN2", "space_group": "C2/m", "share_of_atoms": 0.409, "formation_energy_eV_per_atom": -0.222, "structure_is_by_analogy": true}, {"formula": "Fr", "share_of_atoms": 0.136}], "energy_above_that_mixture_meV_per_atom": -36}, "notes_on_the_results": {"notes": ["The relaxed crystal is itself among the listed phases, one built by analogy with a form of Cs₅Pt₃N₃.", "Weak moments appear on a coarse mesh of k-points, but the finest leaves only a net 0.29 μB in its cell of 11 atoms, which counts as a trace."]}, "run_times": {"relaxation_and_ground_state": ["The learned potential PET-MAD, first guess at the structure, which DFT may not use (11 atoms): 11 s on 4 vCPUs (AMD EPYC).", "r²SCAN+rVV10 single point, 4 runs (11 atoms): from 52 s (160 k-points, light settings) to 2.3 min (160 k-points, spin-polarised, light settings) on 4 vCPUs (Intel Xeon), summing to 7.0 min.", "r²SCAN+rVV10 single point, 6 runs (spin-polarised): from 42 s (11 atoms, 325 k-points) to 3.0 min (22 atoms, 80 k-points, light settings) on 16 vCPUs, summing to 9.3 min.", "r²SCAN+rVV10 relaxation, 2 runs (11 atoms, 160 k-points, spin-polarised, 5 steps): 1.9 to 3.2 min each on 16 vCPUs.", "r²SCAN+rVV10 single point with band energies (11 atoms, 176 k-points, bands at 100 k-points): 27 s on 16 vCPUs (AMD EPYC).", "r²SCAN+rVV10 single point with density of states (11 atoms, 72 k-points, 576-point k-mesh for the density of states): 28 s on 16 vCPUs (Intel Xeon).", "r²SCAN+rVV10+SOC single point with density of states (11 atoms, 72 k-points, 576-point k-mesh for the density of states): 3.9 min on 16 vCPUs (Intel Xeon).", "Together these used 5.6 vCPU-hours."]}}